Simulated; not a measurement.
{"series": "The (110) films of Rh (fcc), with Cl on the upper face", "what_changes": "the thickness", "about": "These values are gathered from the members' own records, and the series may have further members that aren't given here. A pair of members is compared in the methods that have both. The methods disagree on it if two put it in opposite orders, each by more than any stated margin, and it's otherwise too close to tell if one is within that margin. Signs are counted likewise. A percentage is null where the mean size is within the margin. Agreement between methods doesn't show that they're right.", "quantities": [{"quantity": "the ballistic conductance per area along [1-10], in 1/(fΩ m²)", "methods_and_checks": ["Plane-wave DFT in VASP, for perfect, free-standing cuts through the crystal, relaxed in r²SCAN, and scaled to each other method's lattice. The cover has one atom in each repeat of the bare film, or 9.8 per nm². It's perfectly ordered, so it changes the bands but scatters nothing. Its atoms lie 2.7 Å apart, in rows that are 3.8 Å apart and run at 0° to [1-10] and 90° to [001]. Sizes are nominal. The ballistic conductance counts the open channels at 300 K, and isn't a resistivity. It hasn't been checked against measurements."], "members": [{"member": "0.67 nm, of Rh5Cl", "note": "It has moments in r²SCAN, unlike the bulk in these runs. r²SCAN tends to overestimate a metal's moments, so they may be too large or spurious. The methods differ by over half on the largest moment, which is part of their spread. Cl atoms this close in their rows probably repel one another, so they bind more weakly than in a sparser cover, and their overlap may be much of the change in conductance.", "r²SCAN": 1.68, "PBEsol": 1.71, "RPBE": 1.61}, {"member": "1.21 nm, of Rh9Cl", "note": "It has moments in r²SCAN, unlike the bulk in these runs. r²SCAN tends to overestimate a metal's moments, so they may be too large or spurious. The methods differ by over half on the largest moment, which is part of their spread. Cl atoms this close in their rows probably repel one another, so they bind more weakly than in a sparser cover, and their overlap may be much of the change in conductance.", "r²SCAN": 1.51, "PBEsol": 1.65, "RPBE": 1.58}], "agreement": {"margin": 0.07, "all methods": {"on_each_member's_sign": {"agree": 2, "disagree": 0}, "on_each_pair's_order": {"agree": 0, "disagree": 0, "too_close_to_tell": 1}}, "PBEsol against r²SCAN": {"on_each_member's_sign": {"agree": 2, "disagree": 0}, "on_each_pair's_order": {"agree": 0, "disagree": 0, "too_close_to_tell": 1}, "mean_difference": 0.085, "mean_absolute_difference_as_percent_of_the_mean_size": 5.3, "mean_absolute_difference_in_changes_between_members_as_percent_of_their_mean_size": 64.7}, "RPBE against r²SCAN": {"on_each_member's_sign": {"agree": 2, "disagree": 0}, "on_each_pair's_order": {"agree": 0, "disagree": 0, "too_close_to_tell": 1}, "mean_difference": 0.0, "mean_absolute_difference_as_percent_of_the_mean_size": 4.4, "mean_absolute_difference_in_changes_between_members_as_percent_of_their_mean_size": 82.4}}}, {"quantity": "the ballistic conductance per area along [001], in 1/(fΩ m²)", "methods_and_checks": ["Plane-wave DFT in VASP, for perfect, free-standing cuts through the crystal, relaxed in r²SCAN, and scaled to each other method's lattice. The cover has one atom in each repeat of the bare film, or 9.8 per nm². It's perfectly ordered, so it changes the bands but scatters nothing. Its atoms lie 2.7 Å apart, in rows that are 3.8 Å apart and run at 0° to [1-10] and 90° to [001]. Sizes are nominal. The ballistic conductance counts the open channels at 300 K, and isn't a resistivity. It hasn't been checked against measurements."], "members": [{"member": "0.67 nm, of Rh5Cl", "note": "It has moments in r²SCAN, unlike the bulk in these runs. r²SCAN tends to overestimate a metal's moments, so they may be too large or spurious. The methods differ by over half on the largest moment, which is part of their spread. Cl atoms this close in their rows probably repel one another, so they bind more weakly than in a sparser cover, and their overlap may be much of the change in conductance.", "r²SCAN": 1.29, "PBEsol": 1.39, "RPBE": 1.33}, {"member": "1.21 nm, of Rh9Cl", "note": "It has moments in r²SCAN, unlike the bulk in these runs. r²SCAN tends to overestimate a metal's moments, so they may be too large or spurious. The methods differ by over half on the largest moment, which is part of their spread. Cl atoms this close in their rows probably repel one another, so they bind more weakly than in a sparser cover, and their overlap may be much of the change in conductance.", "r²SCAN": 1.17, "PBEsol": 1.29, "RPBE": 1.27}], "agreement": {"margin": 0.07, "all methods": {"on_each_member's_sign": {"agree": 2, "disagree": 0}, "on_each_pair's_order": {"agree": 0, "disagree": 0, "too_close_to_tell": 1}}, "PBEsol against r²SCAN": {"on_each_member's_sign": {"agree": 2, "disagree": 0}, "on_each_pair's_order": {"agree": 1, "disagree": 0}, "mean_difference": 0.11, "mean_absolute_difference_as_percent_of_the_mean_size": 8.9, "mean_absolute_difference_in_changes_between_members_as_percent_of_their_mean_size": 16.7}, "RPBE against r²SCAN": {"on_each_member's_sign": {"agree": 2, "disagree": 0}, "on_each_pair's_order": {"agree": 0, "disagree": 0, "too_close_to_tell": 1}, "mean_difference": 0.07, "mean_absolute_difference_as_percent_of_the_mean_size": 5.7, "mean_absolute_difference_in_changes_between_members_as_percent_of_their_mean_size": 50.0}}}, {"quantity": "the adsorption energy over half a molecule, in eV", "methods_and_checks": ["Plane-wave DFT in VASP, for perfect, free-standing cuts through the crystal, relaxed in r²SCAN, and scaled to each other method's lattice. The cover has one atom in each repeat of the bare film, or 9.8 per nm². It's perfectly ordered, so it changes the bands but scatters nothing. Its atoms lie 2.7 Å apart, in rows that are 3.8 Å apart and run at 0° to [1-10] and 90° to [001]. Sizes are nominal. The ballistic conductance counts the open channels at 300 K, and isn't a resistivity. It hasn't been checked against measurements."], "members": [{"member": "0.67 nm, of Rh5Cl", "note": "It has moments in r²SCAN, unlike the bulk in these runs. r²SCAN tends to overestimate a metal's moments, so they may be too large or spurious. The methods differ by over half on the largest moment, which is part of their spread. Cl atoms this close in their rows probably repel one another, so they bind more weakly than in a sparser cover, and their overlap may be much of the change in conductance.", "r²SCAN": -1.43, "PBEsol": -1.5, "RPBE": -0.9}, {"member": "1.21 nm, of Rh9Cl", "note": "It has moments in r²SCAN, unlike the bulk in these runs. r²SCAN tends to overestimate a metal's moments, so they may be too large or spurious. The methods differ by over half on the largest moment, which is part of their spread. Cl atoms this close in their rows probably repel one another, so they bind more weakly than in a sparser cover, and their overlap may be much of the change in conductance.", "r²SCAN": -1.59, "PBEsol": -1.65, "RPBE": -1.04}], "agreement": {"margin": 0.03, "all methods": {"on_each_member's_sign": {"agree": 2, "disagree": 0}, "on_each_pair's_order": {"agree": 1, "disagree": 0}}, "PBEsol against r²SCAN": {"on_each_member's_sign": {"agree": 2, "disagree": 0}, "on_each_pair's_order": {"agree": 1, "disagree": 0}, "mean_difference": -0.065, "mean_absolute_difference_as_percent_of_the_mean_size": 4.3, "mean_absolute_difference_in_changes_between_members_as_percent_of_their_mean_size": 6.3}, "RPBE against r²SCAN": {"on_each_member's_sign": {"agree": 2, "disagree": 0}, "on_each_pair's_order": {"agree": 1, "disagree": 0}, "mean_difference": 0.54, "mean_absolute_difference_as_percent_of_the_mean_size": 35.8, "mean_absolute_difference_in_changes_between_members_as_percent_of_their_mean_size": 12.5}}}]}